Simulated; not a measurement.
{"material": "amorphous Si₅₂Y₄₂Al₆ oxynitride with 12% N", "family": "silicate, aluminate and oxynitride glasses", "design": {"Al": 6, "Mg": 0, "Sr": 0, "La": 0, "Y": 42, "Sc": 0, "Ta": 0, "Ti": 0, "nitrogen": 12}, "nominal_atomic_percent": {"Si": 19.55, "Y": 15.79, "Al": 2.25, "O": 54.92, "N": 7.49}, "method": "One small cell of this glass, which a learned potential quenched from the melt. r²SCAN in the DFT code relaxed the atoms without spin, in a cell whose volume the potential had set, and HSE06 was run on the result. A gap lies between a cell's highest filled and lowest empty levels at Γ, so tail and defect states count. The formation energy is from the elements' crystals and O₂ and N₂ molecules, with no correction. The quench is many orders of magnitude faster than any real melt's, and the glass has no hydrogen or pores, so a deposited film may be denser or lighter. This composition may crystallise, unmix or lose nitrogen when it is really melted.", "check_against_measurements": "None of these values has been checked against measurements.", "atoms_in_the_cell": {"Al": 2, "N": 5, "O": 45, "Si": 15, "Y": 13}, "shows_crystalline_order": false, "formation_energy_ev_per_atom": -3.128, "r2scan_gap_ev": 4.386, "hse06_gap_ev": 5.351, "relaxation": {"converged": true, "steps": 6, "energy_change_ev": -0.081, "largest_force_left_ev_per_angstrom": 0.055}, "structure_from_the_learned_potential": {"cubic_cell_side_angstrom": 10.197, "positions_angstrom": {"Al": [[3.636, 5.584, 7.804], [3.211, 2.662, 4.886]], "N": [[9.028, 9.97, 1.201], [7.092, 3.632, 7.485], [3.766, 5.279, 1.826], [6.612, 9.259, 9.91], [9.331, 4.788, 10.14]], "O": [[8.294, 1.515, 3.276], [4.521, 2.074, 8.651], [6.766, 0.387, 7.143], [2.377, 7.615, 1.057], [2.866, 8.123, 4.469], [9.396, 4.437, 2.472], [0.187, 6.803, 8.375], [8.96, 7.94, 6.613], [5.368, 6.27, 3.904], [3.493, 6.099, 9.475], [8.718, 8.252, 4.049], [8.967, 8.872, 8.954], [1.43, 8.939, 8.986], [6.667, 7.705, 5.712], [5.403, 5.598, 7.506], [7.783, 6.116, 8.468], [8.197, 5.685, 5.043], [8.354, 7.418, 1.099], [3.41, 1.109, 4.007], [4.112, 4.113, 4.403], [0.608, 10.188, 3.988], [6.491, 0.085, 4.572], [8.834, 1.986, 8.48], [3.899, 9.381, 10.042], [9.014, 2.576, 5.811], [9.694, 4.438, 7.462], [3.006, 3.992, 8.089], [5.3, 9.643, 2.199], [5.096, 7.384, 0.968], [1.389, 8.066, 6.506], [5.43, 2.224, 5.478], [4.472, 9.784, 6.079], [3.069, 6.15, 6.303], [1.96, 1.824, 9.038], [3.946, 2.183, 1.629], [1.528, 3.687, 1.132], [1.579, 10.032, 1.132], [0.944, 6.259, 4.553], [7.081, 1.79, 1.019], [6.164, 4.514, 9.944], [0.144, 10.023, 7.113], [9.765, 2.208, 1.106], [2.77, 1.942, 6.474], [6.147, 4.106, 2.877], [1.584, 3.011, 4.204]], "Si": [[0.171, 8.363, 7.678], [4.725, 4.985, 3.128], [8.485, 1.291, 1.706], [5.698, 0.654, 5.899], [2.341, 8.998, 0.128], [3.665, 6.581, 0.821], [5.266, 9.009, 0.711], [6.591, 4.922, 8.436], [2.067, 7.024, 5.416], [10.129, 3.872, 1.089], [8.21, 7.306, 5.266], [8.698, 3.112, 7.316], [9.427, 5.56, 8.668], [8.194, 8.829, 0.286], [3.055, 2.361, 8.005]], "Y": [[8.868, 0.4, 5.098], [1.95, 1.677, 2.413], [5.629, 1.636, 2.898], [3.554, 3.693, 0.225], [10.106, 4.333, 4.575], [6.194, 4.503, 5.448], [6.586, 1.692, 9.041], [2.183, 10.049, 5.612], [0.142, 8.586, 2.606], [5.091, 8.434, 4.212], [7.57, 5.351, 1.387], [7.029, 8.386, 7.786], [0.167, 0.68, 9.323]]}}, "structure_relaxed_by_dft": {"cubic_cell_side_angstrom": 10.197, "positions_angstrom": {"Al": [[3.651, 5.6, 7.819], [3.219, 2.656, 4.896]], "N": [[9.01, 9.967, 1.191], [7.083, 3.634, 7.481], [3.777, 5.271, 1.832], [6.6, 9.269, 9.904], [9.363, 4.78, 10.152]], "O": [[8.273, 1.518, 3.26], [4.532, 1.989, 8.625], [6.804, 0.389, 7.101], [2.383, 7.62, 1.065], [2.856, 8.132, 4.478], [9.376, 4.412, 2.483], [0.18, 6.803, 8.378], [8.944, 7.949, 6.615], [5.361, 6.268, 3.916], [3.486, 6.079, 9.497], [8.759, 8.256, 4.054], [8.945, 8.866, 8.948], [1.421, 8.932, 8.998], [6.682, 7.739, 5.679], [5.423, 5.644, 7.522], [7.788, 6.1, 8.51], [8.203, 5.693, 5.052], [8.328, 7.423, 1.085], [3.424, 1.114, 4.003], [4.107, 4.117, 4.427], [0.595, 0.011, 3.964], [6.476, 0.098, 4.558], [8.836, 1.991, 8.469], [3.886, 9.397, 10.052], [8.995, 2.592, 5.799], [9.684, 4.442, 7.458], [3.094, 3.977, 8.074], [5.295, 9.647, 2.193], [5.09, 7.393, 0.974], [1.365, 8.076, 6.488], [5.409, 2.219, 5.5], [4.476, 9.788, 6.097], [3.068, 6.171, 6.325], [1.97, 1.868, 9.05], [3.955, 2.177, 1.612], [1.532, 3.668, 1.194], [1.567, 10.024, 1.127], [0.964, 6.245, 4.568], [7.085, 1.789, 1.003], [6.142, 4.5, 9.934], [0.144, 10.036, 7.121], [9.767, 2.208, 1.103], [2.756, 1.926, 6.471], [6.131, 4.083, 2.905], [1.594, 3.011, 4.214]], "Si": [[0.161, 8.367, 7.675], [4.722, 4.98, 3.15], [8.487, 1.299, 1.687], [5.699, 0.651, 5.895], [2.338, 8.997, 0.134], [3.67, 6.576, 0.834], [5.257, 9.013, 0.703], [6.587, 4.922, 8.44], [2.066, 7.033, 5.424], [10.14, 3.865, 1.115], [8.212, 7.312, 5.252], [8.694, 3.119, 7.311], [9.422, 5.555, 8.676], [8.172, 8.829, 0.274], [3.082, 2.35, 7.993]], "Y": [[8.829, 0.394, 5.073], [1.958, 1.666, 2.431], [5.636, 1.637, 2.882], [3.527, 3.688, 0.228], [10.126, 4.334, 4.582], [6.221, 4.465, 5.439], [6.596, 1.68, 9.024], [2.179, 10.048, 5.62], [0.156, 8.602, 2.58], [5.081, 8.438, 4.2], [7.569, 5.354, 1.354], [7.023, 8.384, 7.763], [0.181, 0.694, 9.327]]}}, "run_times": ["a learned potential's quench at 7 K/ps in LAMMPS, 4 melts to a run, 4 runs (399 atoms): 3,751 to 3,900 s each on 4 vCPUs (AMD EPYC).", "a learned potential's quench of 6 small cells in LAMMPS (80 atoms): 214 s on 4 vCPUs (AMD EPYC).", "r²SCAN relaxation, 6 runs (77 to 80 atoms): 21 to 57 s each on 16 vCPUs (AMD EPYC, Intel Xeon).", "r²SCAN single point, 6 runs (77 to 80 atoms): 7 to 15 s each on 16 vCPUs (AMD EPYC, Intel Xeon).", "HSE06 single point, 6 runs (77 to 80 atoms): 12 to 33 s each on 16 vCPUs (AMD EPYC, Intel Xeon)."]}